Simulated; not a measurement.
{"series": "Pairs of O on a site of F with a defect on a site of F in fluorite-type CaF2, at the charge 0", "what_changes": "the partner", "about": "These values are gathered from the members' own records, and the series may have further members that aren't given here. A pair of members is compared in the methods that have both. The methods disagree on it if two put it in opposite orders, each by more than any stated margin, and it's otherwise too close to tell if one is within that margin. Signs are counted likewise. A percentage is null where the mean size is within the margin. Agreement between methods doesn't show that they're right.", "quantities": [{"quantity": "the relaxation volume, in Å³", "methods_and_checks": ["Plane-wave PAW DFT, from supercells' stresses, with each method on its own lattice. Against measurements, and as a share of their mean size, HSE06 missed the volumes of 12 dopants in Si, Ge, GaAs and diamond by 20% on average, the pressure shifts of 16 levels in Si, Ge, GaAs and InP by 19%, and the traceless dipoles of 6 defects in Si and diamond by 26%, with every clear sign right. Most of those levels' shifts are largely the band's own. No other host was checked, and so no oxide or nitride."], "members": [{"member": "O on a site of F", "HSE06": 3.7, "DD-r²SCAN": 2.5, "r²SCAN": 2.7}, {"member": "a vacancy of F", "HSE06": 1.2, "DD-r²SCAN": 1.3, "r²SCAN": 1.1}], "agreement": {"margin": 0.7, "all methods": {"on_each_member's_sign": {"agree": 2, "disagree": 0}, "on_each_pair's_order": {"agree": 1, "disagree": 0}}, "DD-r²SCAN against HSE06": {"on_each_member's_sign": {"agree": 2, "disagree": 0}, "on_each_pair's_order": {"agree": 1, "disagree": 0}, "mean_difference": -0.55, "mean_absolute_difference_as_percent_of_the_mean_size": 26.5, "mean_absolute_difference_in_changes_between_members_as_percent_of_their_mean_size": 52.0}, "r²SCAN against HSE06": {"on_each_member's_sign": {"agree": 2, "disagree": 0}, "on_each_pair's_order": {"agree": 1, "disagree": 0}, "mean_difference": -0.55, "mean_absolute_difference_as_percent_of_the_mean_size": 22.4, "mean_absolute_difference_in_changes_between_members_as_percent_of_their_mean_size": 36.0}}}]}